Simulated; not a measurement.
{"formula": "Lu2Ti2O7", "space_group": "P2_1", "property": "orbital make-up of the electronic states", "method": {"name": "r²SCAN, with Löwdin's projections of the states", "program": "our DFT code", "known_error": "In our tests on 61 crystals, our DFT code and VASP agreed within 0.05 eV on a centre and 1 point on a share nine times in ten, but another choice of orbitals often changes a share by 10 to 60% of itself, and typically moves a centre by 0.1 eV, or by 0.3 for an early metal's d and 0.7 for a metal's p."}, "notes": ["Our DFT code projects the states on free atoms' orbitals, made orthogonal by Löwdin's method, and our own script averages over energy, so counts and shares are approximate.", "A shell's centre is the mean energy of the middle 80% of its filled states, over all its element's atoms, and its marks are the means around their 10% and 90% points. Its count includes its share of the bonds, so a formally empty shell has one too.", "What a shell has below the lowest energy that is counted, as in the 2s bands of N, O and F, is left out, so its count can be short.", "Energies are from the valence-band top, and states are counted down to −12 eV. A shell may have gaps between its marks, so its centre is a mean and needn't be a level. Weight in a distant band can pull a mark far out, and the centre too.", "The shares of the highest filled and the lowest empty state are means over any states that are degenerate with them. Those within 0.3 eV can differ, since a flatter band nearby can outweigh that state.", "The rest of the states lies in shells that aren't named, such as most elements' outer s, or in no orbital, as between the atoms. Most metals' empty p shells aren't projected on, so their neighbours' counts and shares take in part of that weight.", "The d shell of Lu is wide enough to take in part of the neighbours' states, so its weight in the filled states can be too high.", "r²SCAN puts Lu's filled 4f levels too high, so their centre is too shallow, and their share of the highest filled states can be too high.", "These states are calculated without spin–orbit coupling, which would split Lu 4f.", "The remaining notes are on the crystal's structure and ground state.", "In a wide-gap oxide of Ti, V, Nb, Ta, Mo or W, the gap in r²SCAN is typically 0 to 15% below the measured edge of absorption, by our tests."], "structure": {"cell": {"a": 7.392, "b": 5.227, "c": 13.035, "beta": 98.32}, "sites": [["Lu", "2a", 0.14, 0, 0.0604], ["Lu", "2a", 0.2359, 0.582, 0.4285], ["Lu", "2a", 0.2862, 0.1123, 0.636], ["Lu", "2a", 0.3568, 0.5786, 0.8876], ["Ti", "2a", 0.0293, 0.5888, 0.6227], ["Ti", "2a", 0.0708, 0.0749, 0.821], ["Ti", "2a", 0.4087, 0.5637, 0.1715], ["Ti", "2a", 0.4681, 0.0887, 0.3721], ["O", "2a", 0.0032, 0.9277, 0.6781], ["O", "2a", 0.0645, 0.3115, 0.5257], ["O", "2a", 0.0718, 0.7919, 0.9088], ["O", "2a", 0.1311, 0.4041, 0.7338], ["O", "2a", 0.1455, 0.2918, 0.932], ["O", "2a", 0.171, 0.6936, 0.1805], ["O", "2a", 0.221, 0.9949, 0.3815], ["O", "2a", 0.2725, 0.7125, 0.5907], ["O", "2a", 0.3263, 0.9697, 0.8038], ["O", "2a", 0.3618, 0.2553, 0.1189], ["O", "2a", 0.4153, 0.7675, 0.0505], ["O", "2a", 0.4177, 0.4299, 0.3234], ["O", "2a", 0.4501, 0.3154, 0.5282], ["O", "2a", 0.4834, 0.4018, 0.7377]], "relaxed_in": "r²SCAN", "starting_structure": "a guess, made by putting other elements into another crystal's structure, and relaxing or resizing it with learned potentials"}, "values": {"filled_shells": {"Lu 5d": {"electrons_per_atom": 1.1, "centre_eV": -2.8, "lower_mark_eV": -4.3, "upper_mark_eV": -0.9}, "Lu 4f": {"electrons_per_atom": 14.0, "centre_eV": -1.74, "lower_mark_eV": -2.2, "upper_mark_eV": -1.2}, "Ti 3d": {"electrons_per_atom": 2.0, "centre_eV": -3.05, "lower_mark_eV": -4.3, "upper_mark_eV": -1.1}, "O 2p": {"electrons_per_atom": 4.9, "centre_eV": -2.18, "lower_mark_eV": -4.0, "upper_mark_eV": -0.5}}, "shares_within_0.3_eV_of_the_valence_band_top_percent": {"O 2p": 85, "Lu 4f": 10, "Ti 3d": 2, "Lu 5d": 2, "the rest": 2}, "shares_within_0.3_eV_of_the_conduction_band_bottom_percent": {"Ti 3d": 86, "O 2p": 10, "Lu 5d": 2, "the rest": 2}, "shares_of_the_highest_filled_state_percent": {"O 2p": 85, "Lu 4f": 9, "Ti 3d": 3, "Lu 5d": 1, "the rest": 2}, "shares_of_the_lowest_empty_state_percent": {"Ti 3d": 87, "O 2p": 8, "Lu 5d": 3, "the rest": 1}}, "ground_state": {"method": "r²SCAN", "program": "our DFT code", "energy_above_hull_meV_per_atom": 0, "magnetic_order": "none"}, "run_times": {"this_property": ["Our DFT code, r²SCAN single point with density of states (44 atoms, 60 k-points, 440-point k-mesh for the density of states): 7.1 min on 16 vCPUs (AMD EPYC)."]}}